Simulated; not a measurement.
{"film": "amorphous InGaZnO₄", "defect": "one Cl in place of an O", "series": "Cl atoms in place of O in amorphous InGaZnO₄, from site to site", "method": "Plane-wave PAW DFT in our DFT code, at the one k-point (¼, ¼, ¼) and at the film's own fixed lattice. r²SCAN found the structures, with the middle of a smooth cutoff at 330 eV in the searches and then at 540 eV. HSE06, DD-PBE0 and HISS are single points at those structures, at 510 eV. DD-PBE0 has 1/ε∞ = 0.276 of exact exchange, by the film's calculated ε∞, and HISS is a double range-separated hybrid. An even number of electrons was relaxed without spin, and then tested for a lower magnetic state in r²SCAN, but not in the hybrids. \"HSE06, relaxed\" is no single point, but has each structure converged again in HSE06. At each charge DFT relaxed starting structures about the site. Where a first round of those gave a form of the wanted sort, with an even number of electrons, a learned potential proposed more. The lowest form of that sort was taken, which needn't be the lowest in the cell. Where hops were searched, it then settled, step by step, into any lower minimum that it reaches with its charge kept, either over less than 0.2 eV or, if that minimum is no hop away, by a way no higher than its lowest hop. The film wasn't annealed about it. At +1 it's the ion Cl⁻ at the chosen O's site, or within 2.5 Å of it. At −1, r²SCAN searched for a form that traps two further electrons on metals, of which one lies within 4.2 Å of that site or of the ion. Where there is none, or the level (+1/−1) lies over the conduction edge, it's a shallow donor as far as this search shows, and any such trap is at most metastable. Its starts had the ion at or beside its site, so that form and level are for an ion that has had no time to diffuse away. Parting into a neutral vacancy and a distant ion is often lower, and is estimated apart, where both were calculated. That adds the vacancy's formation energy to that of the added ion that is its cell's lowest in r²SCAN, with no interaction or barrier. Charge 0 wasn't searched, since all three traps of one electron that we tested gave it to the band in a larger cell. A hop moves the defect by over 1.5 Å, or changes which anions are bonded to each other. It keeps its charge all the way, and in r²SCAN has a barrier back of at least 0.15 eV. Ways on which the charge leaves for a band weren't aimed at, and don't count. A move of under 2.5 Å counts only if the ion both loses a metal and gains one. Changing places with an O was hardly searched. A hop may only cross the void that it's in, and leaving that can take several times as much, so the lowest doesn't show how mobile it is. Its hops were aimed at places between the film's atoms. Most leave its own site vacant, though an O may move in. Those by way of a second vacancy, which may be far lower, weren't searched. A hop's barrier is r²SCAN's highest saddle over the start, with no zero-point energy or correction for images. Where it has several, those within 0.1 eV of that one were tested too, and some lower ones, as where its prefactor is large. Its rate adds the waiting time over any of them that lengthens the wait by a quarter or more in some method. An untested one may still be the slowest. A rate is along that one way, and counts no time in any minimum but the start. A hop's end may fall further. A single hop may be undone, so these aren't the activation energies of diffusion. Climbing-image nudged elastic bands (NEBs) ran towards the likeliest neighbouring minima. A saddle was sought at each hump, and any that converged was relaxed down both sides, until saddles, or NEBs with no hump, joined the two ends, or a few rounds had run. The lowest hops found are given, with each sort of end in turn. Rates are from harmonic transition-state theory with quantum modes and no thermal expansion, times Skodje and Truhlar's tunnelling factor for a parabolic barrier. A prefactor is one saddle's rate divided by exp(−barrier/kT), so it includes the zero-point energy, which the barrier leaves out. Every method's rate has r²SCAN's prefactor, in which any other mode within 15 cm⁻¹ of zero counts as 15. The modes are the whole cell's, at the lower cutoff. Structures and charges are r²SCAN's. A way that was still unjoined after a few rounds of NEBs was dropped, unless those put it under every joined hop, in which case more were run. In, Ga and Zn count as bonded to O, F or N within 2.65, 2.35 and 2.5 Å, and to Cl within 0.35 more. Two anions are bonded within 2.1 Å, or 2.3 with Cl. A metal's count of O leaves out an added O₂. Its bond to O is broken or made if it passes that length by 0.15 Å on both sides.", "film's_making": "The film is modelled by 8 cubic, periodic and stoichiometric cells of 168 atoms, with no surface and no hydrogen of their own. A learned potential cooled each from a melt, at 10 K/ps from 1,900 to 700 K, at no pressure. r²SCAN relaxed the cells to zero pressure, though a cube keeps a shear stress of about 1 GPa, and aged them: it put a vacancy (neutral, and +2) or a proton at each O, or a hydride beside each metal atom, relaxed, undid that and relaxed again, and kept any form that was over 0.04 eV lower with no O–O or metal–metal bond. A wider search can still find lower ones. A sputtered or ALD film isn't made so, and its structure may differ.", "known_errors": "At 14 sites of seven such defects in two compositions, r²SCAN's search was repeated with about twice the starts and paths. Two, of F and Cl in an O's place, found lower starts and hadn't ended. Of the others' 14 lowest barriers, eight stayed within 0.05 eV, and six fell, by 3 to 23%, so a lower hop is often missed. Converged again in cells four times as large, in r²SCAN at the lower cutoff, 13 barriers moved by 0.06 eV (root mean square; 4% of their mean), and one of them by about 20%. Another, which moves 26 atoms, didn't converge there. At the same structures, 94 r²SCAN barriers, none of them O₂'s, differed in VASP by 0.05 eV (root mean square; 4% of their mean), and the oxide ion's by 9%. Against the RPA at the same structures, 131 barriers of F, Cl, N₂ and the oxide ion differed by 8% in r²SCAN, 4% in HSE06, 5% in DD-PBE0 and 14% in HISS (root mean squares, over their mean of 1.3 eV). These defects' prefactors weren't tested, and nor was the harmonic approximation.", "lab_check": "We know of no measured barrier or rate that is surely this defect's, so these values are unchecked.", "cell": {"atoms": "In24 Ga24 Zn24 O96", "side_Å": 12.75, "film's_density_g/cm³": 5.84}, "site": "cell 6, site 119 (In3Zn), an O that was chosen at random, apart from its cell's others", "charges": [{"charge": "+1", "start": {"it_is": "a chloride ion", "its_anions": [{"atom": "Cl", "its_metals_(and_how_many_O_each_has)": "In at 2.54 Å (4 O), In at 2.59 Å (5 O), In at 2.65 Å (5 O)", "Bader_charge_e": -0.64}]}, "search": "58 relaxations at neighbouring places, 57 NEBs and 40 saddles, some of which may be the same", "hops": [{"hop": "Cl moves to another place", "its_move_Å": 2.37, "its_metals": {"kept": "In", "lost": "In2", "gained": "InGaZn2"}, "from_its_site_at_the_start_and_the_end_Å": [0.5, 2.8], "an_O_ends_within_1_Å_of_where_it_was": true, "saddles_on_the_way": 3, "film's_change": {"furthest_move": "O by 3.06 Å", "move_over_0.5_Å": "5 O, 4 Zn, 1 Cl, 1 In and 1 Ga", "bonds_broken": "4 In–O, 3 Ga–O and 7 Zn–O", "bonds_made": "4 In–O, 2 Ga–O and 5 Zn–O"}, "saddle": {"its_unstable_mode_moves_most": "O", "its_anions": [{"atom": "Cl", "its_metals_(and_how_many_O_each_has)": "Zn at 2.39 Å (4 O), In at 2.53 Å (5 O), Zn at 2.64 Å (4 O), In at 2.92 Å (6 O)", "Bader_charge_e": -0.67}], "moving_O's_metals": "Zn at 1.86 Å (4 O), In at 2.02 Å (5 O), Ga at 2.17 Å (5 O)", "atoms_within_3.5_Å_of_the_moving_O_xyz": "O 0.00 0.00 0.00; Zn -0.64 -0.07 1.74; In 0.31 1.74 -0.97; Ga 0.58 -2.09 -0.02; O 2.20 -1.24 0.02; O -0.61 -2.11 1.47; Ga 2.23 -0.10 1.53; O 1.24 1.33 2.33; O 0.64 0.73 -2.80; O -0.15 -2.48 -1.67; Cl -2.88 -0.21 0.91; In -1.82 -1.54 -2.32; O -1.57 2.44 -1.70", "imaginary_wavenumber_cm⁻¹": 106}, "end": {"it_is": "a chloride ion", "its_anions": [{"atom": "Cl", "its_metals_(and_how_many_O_each_has)": "Zn at 2.32 Å (4 O), Ga at 2.59 Å (4 O), Zn at 2.70 Å (4 O), In at 2.74 Å (4 O), In at 2.89 Å (6 O)", "Bader_charge_e": -0.68}]}, "end_over_the_start_eV": {"r²SCAN": 0.47, "HSE06": 0.51, "DD-PBE0": 0.52, "HISS": 0.53, "HSE06, relaxed": 0.51}, "barrier_eV": {"r²SCAN": 2.44, "HSE06": 2.46, "DD-PBE0": 2.49, "HISS": 2.58, "HSE06, relaxed": 2.46}, "barrier's_range_across_methods": {"eV": 0.15, "percent_of_their_mean": 6}, "zero-point_change_eV": -0.03, "rates": {"100 °C": {"prefactor_THz": 440.0, "log10_of_the_rate_per_second": {"r²SCAN": -18.3, "HSE06": -18.6, "DD-PBE0": -19.0, "HISS": -20.3, "HSE06, relaxed": -18.5}, "range_in_decades": 2.0}, "250 °C": {"prefactor_THz": 440.0, "log10_of_the_rate_per_second": {"r²SCAN": -8.8, "HSE06": -9.1, "DD-PBE0": -9.4, "HISS": -10.2, "HSE06, relaxed": -9.0}, "range_in_decades": 1.4}, "400 °C": {"prefactor_THz": 440.0, "log10_of_the_rate_per_second": {"r²SCAN": -3.6, "HSE06": -3.8, "DD-PBE0": -4.0, "HISS": -4.7, "HSE06, relaxed": -3.8}, "range_in_decades": 1.1}}, "notes": ["Much of the cell rearranges on the way, so its barrier and prefactor may depend strongly on the cell's size."]}], "barriers_of_the_other_hops_that_were_found,_in_r²SCAN_at_the_lower_cutoff_eV": [2.6, 2.75, 2.91, 3.09, 3.1, 3.59], "notes": ["While its hops were searched, it settled 0.44 eV under the first search's lowest form, in r²SCAN, and they start from there.", "r²SCAN's search also met a minimum 0.73 eV under the start, with the defect 3.6 Å away and 16 of the atoms moved by over 0.5 Å. That may be a gain of the film's own."]}], "note_on_the_runs": "A run of rough relaxations has up to four, with the time of all and the steps of the longest.", "run_times": ["rough r²SCAN relaxations of a search, in our DFT code, 16 runs (168 atoms): 280 to 2,737 s each on 4 vCPUs (AMD EPYC, AMD EPYC 9755, Intel Xeon).", "rough r²SCAN bands, with their saddles and descents, in our DFT code, 57 runs (168 atoms): 205 to 6,778 s each on 4 vCPUs (AMD EPYC, AMD EPYC 9755, Intel Xeon).", "r²SCAN saddle search and single point, in our DFT code (168 atoms): 370 s on 8 vCPUs (Intel Xeon).", "single points in HSE06, DD-PBE0, HISS, with the search for lower states, in our DFT code, 2 runs (168 atoms): 42 to 43 s each on one H100.", "HSE06 saddle search and single point, in our DFT code (168 atoms): 35 s on one H100.", "r²SCAN relaxation and single point, in our DFT code (168 atoms): 404 s on 8 vCPUs (Intel Xeon).", "HSE06 relaxation and single point, in our DFT code (168 atoms): 27 s on one H100.", "the whole cell's rough r²SCAN force constants, by finite differences, in our DFT code, 2 runs (168 atoms): 171 to 203 s each on one H100."]}